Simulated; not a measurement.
{"property": "local vibrational modes of a defect", "host": "bixbyite In₂O₃", "formula": "In2O3", "defect": "P on a site of In", "symbol": "P_In", "charge": "+2", "space_group_of_the_host": "Ia-3", "series": ["Local modes of an atom on a site of In in bixbyite In₂O₃", "Local modes of P_In in bixbyite In₂O₃, by charge", "Local modes of P_In(+2) across hosts"], "method": "Every value is calculated by DFT, and not measured, in the plane-wave PAW program VASP 6.6.1, and is in the meta-GGA r²SCAN unless it's under another method's name. The cell has 80 sites, on the lattice of r²SCAN in our DFT code, with one mean-value k-point, a cutoff of 500 eV and the PAW files In_d, O_GW_new and P_GW. Its charge has a uniform background, and its forces no correction for that. Each run began with a rough one in PBEsol, from neutral atoms, whose mismatch in charge can set off a BRMIX warning there. The form and spin that it starts from were the lowest at this charge in HSE06, in a search of many sites, shapes and spins in our DFT code, in which this charge is stable for some Fermi levels. That leaves out states whose carrier spreads into the host's bands. Such a search misses a lower form in about 4% of cases. r²SCAN relaxed that start, and moved the light atom (P#1) by ±0.02 Å along three axes. The other force constants began as the perfect supercell's in r²SCAN, with guessed springs for new bonds. Those that a local mode needs were then calculated, by further moves along it, until at least 95% of it lay along calculated moves. That analysis is by our own code. To compare methods, the screened hybrid HSE06 and the GGAs PBEsol and RPBE were each set to relax the defect in that cell, and to move it there along the highest of those modes, up to three (only the highest of a degenerate set), allowing for a small change in their shape. All keep that one lattice. Each method's own would change its values. There is no dispersion term, spin–orbit coupling, temperature or zero-point expansion of the lattice.", "lab_check": "For modes of heavier atoms, r²SCAN passed a check against 45 measured lines in semiconductors, with none in an oxide. It found no mode for one. Its harmonic values of the rest were 2.0% off on average and 9% at worst, and its changes between defects in one host were 8% off, with the right sign in 269 of the 270 that were over 3%. HSE06 was about 2% off, and PBEsol and RPBE 3 to 4% too low. Over both H and heavier atoms, 45 isotope shifts were 4.6% off. Most of the measured lines were read in abstracts, reviews and tables, and no mode in a gap of the host's bands was among them.", "known_error": "In 95 defects in oxides, nitrides and other crystals with wide gaps, a cell of about twice this size changed local modes by 0.5% on average and 2.6% at most, but for one that relaxed otherwise. A 2×2×2 k-mesh changed those of about 120 defects by 0.2% on average and 3% at most. Harder PAW files at 950 eV changed 115 defects' modes by 0.5% on average and 7% at most. Moving every atom changed three defects' by at most 0.2%. A mode near a band's edge can count as local in one cell and not in another, and one can be missed if it's weakly localised, above all in a gap, or if it lies mostly on a displaced neighbour. Under 1,000 cm⁻¹ HSE06's values, which come from its forces, are now and then rough. ", "definitions": "A local mode here lies outside the perfect crystal's phonon bands (over 1% above their top, or in a gap and 2.5% clear of them), and has at least 30% of its kinetic energy on the light atoms and their neighbours. The defect's other atoms may have modes of their own, which are given apart, and only where they were calculated and lie over 2% above the bands. The point group is that of the atoms within about 3 Å of the defect, to 0.05 Å. Modes that it makes degenerate are given as one, at their mean, since the cell's shape and its k-points can split them, and can lower the point group too. Wavenumbers are harmonic unless they're called anharmonic, and are for each element's commonest isotope. Whether a mode shows in infrared absorption or Raman scattering isn't calculated. A light atom's force constants and own wavenumbers are with every other atom held, along its three principal axes, and aren't lines of a spectrum. Its quartiles are those of the wavenumbers among which its kinetic energy along that axis is shared once all atoms move. Inside the host's bands these are rough, since they rest mostly on the perfect crystal's force constants, and are no sharp lines. A small v is a vacancy.", "notes": ["The perfect host's force constants were calculated with the PAW file In_d_GW in place of In_d."], "structure_in_r²SCAN": {"shape": "One P lies 0.46 Å from a 6-fold site of In, with 4 O at 1.56 to 1.59 Å.", "point_group": "C2", "atoms_Å": {"P#1": "0.000 0.000 0.000", "O#2": "-0.770 -0.936 -0.977", "O#3": "-0.771 0.936 0.976", "O#4": "0.974 -0.864 0.910", "O#5": "0.974 0.863 -0.910"}, "largest_force_left_eV/Å": 0.006}, "electrons_in_r²SCAN": {"net_spin_μB": 0, "least_gap_within_one_spin_at_the_k_point_eV": 2.21, "energies_of_other_net_spins_above_it_unrelaxed_eV": {"2 μB": 2.31}}, "top_of_the_host's_phonon_bands_in_r²SCAN": "628 cm⁻¹, from the force constants of a perfect cell of 160 sites. Those lack the long-range field of the longest longitudinal optical waves, which may lie higher, or in a gap. Without that field a gap among the optical bands can also close, and a mode in it then isn't listed.", "local_modes": [{"r²SCAN_wavenumber_cm⁻¹": 962, "degeneracy": 1, "lies": "53% above the host's phonon bands", "shares_of_its_kinetic_energy": {"P#1": 0.49, "O#2": 0.24, "O#3": 0.24}, "moves_for_a_longest_of_1": {"P#1": "0.00 0.64 0.77", "O#2": "-0.46 -0.60 -0.61", "O#3": "0.46 -0.60 -0.60", "O#4": "-0.07 0.02 -0.09", "O#5": "0.07 0.02 -0.09"}, "changes_of_bonds_with_those_moves": {"P#1–O#3": -1.84, "P#1–O#2": 1.84, "P#1–O#4": -0.2, "P#1–O#5": 0.2}, "direction_of_P#1's_move": "5° from a ⟨110⟩ direction", "by_method_cm⁻¹": {"r²SCAN": 962, "HSE06": 994, "PBEsol": 936, "RPBE": 927}, "methods'_range_as_%_of_their_mean": 7.1}, {"r²SCAN_wavenumber_cm⁻¹": 895, "degeneracy": 1, "lies": "42% above the host's phonon bands", "shares_of_its_kinetic_energy": {"P#1": 0.43, "O#5": 0.14, "O#4": 0.14, "O#2": 0.12, "O#3": 0.12}, "moves_for_a_longest_of_1": {"P#1": "-1.00 0.00 0.00", "O#2": "0.43 0.42 0.44", "O#3": "0.43 -0.42 -0.43", "O#4": "0.52 -0.43 0.43", "O#5": "0.52 0.43 -0.43"}, "changes_of_bonds_with_those_moves": {"P#1–O#3": -1.23, "P#1–O#2": -1.24, "P#1–O#4": 1.41, "P#1–O#5": 1.41}, "direction_of_P#1's_move": "0° from a ⟨100⟩ direction", "by_method_cm⁻¹": {"r²SCAN": 895, "HSE06": 916, "PBEsol": 863, "RPBE": 865}, "methods'_range_as_%_of_their_mean": 6.1}, {"r²SCAN_wavenumber_cm⁻¹": 874, "degeneracy": 1, "lies": "39% above the host's phonon bands", "shares_of_its_kinetic_energy": {"P#1": 0.39, "O#4": 0.29, "O#5": 0.28}, "moves_for_a_longest_of_1": {"P#1": "0.00 0.66 -0.52", "O#2": "-0.04 -0.08 -0.05", "O#3": "0.03 -0.07 -0.04", "O#4": "0.60 -0.59 0.54", "O#5": "-0.59 -0.57 0.53"}, "changes_of_bonds_with_those_moves": {"P#1–O#3": -0.15, "P#1–O#2": 0.17, "P#1–O#4": 1.65, "P#1–O#5": -1.63}, "direction_of_P#1's_move": "7° from a ⟨110⟩ direction", "by_method_cm⁻¹": {"r²SCAN": 874, "HSE06": 892, "PBEsol": 841, "RPBE": 849}, "methods'_range_as_%_of_their_mean": 6.0}, {"r²SCAN_wavenumber_cm⁻¹": 864, "degeneracy": 1, "lies": "38% above the host's phonon bands", "motion": "It's mostly a motion of other atoms, with under a tenth of its kinetic energy on P#1.", "shares_of_its_kinetic_energy": {"O#5": 0.26, "O#3": 0.25, "O#2": 0.25, "O#4": 0.25}, "moves_for_a_longest_of_1": {"P#1": "0.06 -0.01 0.00", "O#2": "-0.55 -0.59 -0.56", "O#3": "-0.55 0.60 0.56", "O#4": "0.58 -0.57 0.56", "O#5": "0.59 0.58 -0.56"}, "changes_of_bonds_with_those_moves": {"P#1–O#3": 1.01, "P#1–O#2": 1.01, "P#1–O#4": 0.93, "P#1–O#5": 0.97}}], "light_atoms_in_r²SCAN": [{"atom": "P#1", "neighbours_Å": {"O#3": 1.557, "O#2": 1.557, "O#4": 1.589, "O#5": 1.589}, "principal_axes": [{"axis": "0.00 -0.64 -0.77", "force_constant_eV/Å²": 59.7, "own_wavenumber_cm⁻¹": 724, "quartiles_cm⁻¹": [190, 640, 960]}, {"axis": "-1.00 0.00 0.00", "force_constant_eV/Å²": 48.0, "own_wavenumber_cm⁻¹": 649, "quartiles_cm⁻¹": [190, 550, 890]}, {"axis": "0.00 -0.77 0.64", "force_constant_eV/Å²": 44.7, "own_wavenumber_cm⁻¹": 626, "quartiles_cm⁻¹": [250, 550, 870]}]}], "bonds_by_method_Å": {"mean from P#1 to O#3, O#2, O#4 and O#5": {"r²SCAN": 1.573, "HSE06": 1.568, "PBEsol": 1.585, "RPBE": 1.588}}, "host_crystal": {"primitive_cell_Å": ["5.0785 5.0785 5.0785", "5.0785 -5.0785 -5.0785", "-5.0785 5.0785 -5.0785"], "supercell_matrices": {"80 sites": [[1, 0, 1], [0, 1, 1], [-1, -1, 0]]}}, "run_times": ["r²SCAN relaxation, force constants and local modes, in VASP, in the small cell (80 atoms): 2,852 s on 16 vCPUs (AMD EPYC).", "HSE06 relaxation and displacements, in VASP, in the small cell (80 atoms): 4,209 s on 32 vCPUs (Intel Xeon).", "PBEsol relaxation and displacements, in VASP, in the small cell (80 atoms): 642 s on 16 vCPUs (AMD EPYC).", "RPBE relaxation and displacements, in VASP, in the small cell (80 atoms): 1,074 s on 16 vCPUs (AMD EPYC).", "r²SCAN single point at another spin, in VASP, in the small cell (80 atoms): 304 s on 16 vCPUs (AMD EPYC)."]}